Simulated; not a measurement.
{"material": "P6₃/mmc SrAgP(10-10) on F-43m ZnTe(100)", "family": "junctions of semiconductors and insulators", "design": {"substrate": "ZnTe", "film": "SrAgP", "fit": 1}, "method": "One abrupt interface between two stoichiometric slabs in vacuum, at 0 K, with the film strained to the substrate. Indices are on the axes of each space group's standard setting. Each crystal was relaxed beforehand in r²SCAN+rVV10 in VASP. The learned potential PET-MAD ranked its faces and endings, and with D3 chose the arrangement, and but for magnetic metals and some other magnets set the film's thinning and inner displacements and each slab's far face, which DFT holds as they are. r²SCAN+rVV10 in our DFT code (PAW, 480 eV, dipole correction) relaxed up to 6 Å on each side of the interface, and the same atoms of each slab alone, for up to three pairs of endings. The values are those of the pair with the highest work of separation less the cost of its two cuts, which is the potential's less what the bare slabs gain in DFT. Band edges are those of the unstrained bulk crystals in HSE06, plus any spin–orbit shift from r²SCAN in VASP, lined up by the atoms' potentials in each slab's middle, and followed to the interface along any field there.", "check_against_measurements": {"summary": "The valence offsets were compared with published measurements on 103 pairs, whatever face was measured, and the conduction offsets on 40, many of them derived from measured gaps. They were 0.91 and 0.93 eV off (root mean square). Half of the valence offsets were within 0.38 eV, but 19 missed by over 1 eV, and the worst by 3.9 eV. Sorted afterwards, those with a face that is said to be made neutral by a partly filled plane, or with a warning of a field, did no better than predicting no change, and those with a gap of over 6 eV were about 1.2 eV off. The work and the dipole are unchecked. About a fifth of the library was added after this comparison: most of its magnets, ordered alloys and semimetals, every crystal of over 24 atoms, and those with Pr, Nd or a noble gas.", "properties": {"valence offset": {"bar": "missed, with a mean error in a change of 0.92 eV, against a bar of 0.35 and 1.76 for predicting no change", "least_change_taken_as_resolved": "0.95 eV"}, "conduction offset": {"bar": "missed, with a mean error in a change of 0.70 eV, against a bar of 0.35 and 1.42 for predicting no change", "least_change_taken_as_resolved": "0.95 eV"}}}, "known_limit": "Our DFT code often warns that a k-mesh, which is shifted off Γ, lacks the crystal's symmetry. For 107 bulk crystals with that warning, the HSE06 gaps were within 0.1 eV of VASP's. Its effect on the slabs is untested.", "warnings": ["Nothing tests how far the two crystals would react in time, or whether this interface could be grown. Other faces, endings or oxygen contents can give very different values."], "caution": "Some of these results are doubtful; see the notes after them.", "substrate": {"formula": "ZnTe", "space_group": "F-43m", "lattice_lengths_A": [6.085, 6.085, 6.085], "face": "(100)", "cells_in_the_ending": 2, "outer_planes_before_relaxing": "Zn, Te₂ at 1.5 Å", "on_the_relaxed_bare_face": "each element's outermost atom lies at a depth of 0.0 Å for Zn and 0.1 Å for Te", "hse06_gap_eV": 2.03, "r2scan_rvv10_gap_without_spin_orbit_coupling_eV": 1.83, "spin_orbit_coupling_included": true, "bare_ionisation_energy_eV": 5.16, "bare_electron_affinity_eV": 3.13}, "film": {"formula": "SrAgP", "space_group": "P6_3/mmc", "lattice_lengths_A": [4.394, 4.394, 8.251], "face": "(10-10)", "cells_in_the_ending": 1, "outer_planes_before_relaxing": "Ag, P at 1.3 Å, Sr₂ at 2.5 Å", "on_the_relaxed_bare_face": "each element's outermost atom lies at a depth of 0.0 Å for Ag, 1.0 Å for P and 2.3 Å for Sr", "note": "The lattice lengths are the unstrained crystal's, and the bare levels the strained film's.", "hse06_gap_eV": 0.94, "r2scan_rvv10_gap_without_spin_orbit_coupling_eV": 0.6, "spin_orbit_coupling_included": true, "bare_ionisation_energy_eV": 3.67, "bare_electron_affinity_eV": 2.73}, "fit": "2 cells of SrAgP(10-10) on 4 of ZnTe(100), with [0001] along [01-1], in 74.1 Å² and 120 atoms; the film is strained by +4.3% and −2.1% in the plane and −0.2% along its normal", "values": {"valence_offset_eV": 0.91, "conduction_offset_eV": -0.18, "work_of_separation_J_per_m2": 0.79, "shortest_distance_across_A": 2.38, "interface_dipole_eV": -0.58, "alignment": "straddling (type I), with the lower conduction edge in SrAgP and the higher valence edge in SrAgP"}, "standard_errors": {}, "definitions": {"valence_offset_eV": "The film's valence edge less the substrate's.", "conduction_offset_eV": "The film's conduction edge less the substrate's.", "work_of_separation_J_per_m2": "The energy to part the interface into two relaxed slabs, with the film still strained.", "shortest_distance_across_A": "The shortest distance between an atom of the substrate and one of the film.", "interface_dipole_eV": "How far joining raises the film's levels against the substrate's, from where a common vacuum level puts them."}, "search": ["the learned potential PET-MAD, with D3's dispersion, relaxed 32 placings of 2 pairs of endings, and has a work of separation of 0.84 J/m² for this one", "ZnTe(100) is made neutral by a partly filled outer plane, and ends, before relaxing and in 2 cells of its face, in Zn, Te₂ at 1.5 Å", "SrAgP ends, before relaxing and in one cell of its face, in Ag, P at 1.3 Å, Sr₂ at 2.5 Å"], "other_endings": ["in the same DFT with ZnTe ending in Te, Zn₂ at 1.5 Å, which ranks 0.17 J/m² behind: valence offset +1.30 eV, conduction offset +0.21 eV, dipole −1.20 eV and work of separation 0.85 J/m², with a bare ionisation energy of 6.17 eV for ZnTe and P–Zn nearest across (its joined cell's furthest atom, of P, moved 0.97 Å)"], "bonding": "shortest distance across 2.38 Å (P–Zn, the film's atom first); contacts within 1.17 times their covalent radii and 0.7 Å of both atoms' shortest: P–Zn 2.7 per nm² at 2.38 Å, Ag–Te 5.4 per nm² at 2.82–2.83 Å, Ag–Zn 8.1 per nm² at 2.83–2.95 Å", "structure": {"cell_A": [[0.0, 8.606, 0.0], [-8.606, 0.0, 0.0], [0.0, 0.0, 53.76]], "symbols": "Zn Te Te Zn Zn Te Te Zn Zn Te Te Zn Zn Te Te Zn Zn Te Te Zn Zn Te Te Zn Zn Te Te Zn Zn Te Te Zn Zn Te Te Zn Zn Te Te Zn Zn Te Te Zn Zn Te Te Zn Ag P Sr Sr Ag P Ag P Sr Sr Ag P Ag P Sr Sr Ag P Ag P Sr Sr Ag P Ag P Sr Sr Ag P Ag P Sr Sr P Ag Ag P Sr Sr Ag P Ag P Sr Sr Ag P Ag P Sr Sr Ag P Ag P Sr Sr Ag P Ag P Sr Sr Ag P Ag P Sr Sr P Ag", "substrate_atoms": 48, "positions_from_the_learned_potential_A": [[-4.31, 4.31, 6.67], [-8.6, 6.18, 6.71], [-8.6, 2.44, 6.72], [-2.15, 6.45, 8.31], [-2.15, 2.15, 8.31], [-2.16, 4.3, 9.85], [-6.44, 4.3, 9.84], [-4.3, 4.3, 11.37], [0.0, 4.3, 11.37], [0.0, 6.45, 12.89], [0.0, 2.15, 12.89], [-2.15, 6.45, 14.41], [-2.15, 2.15, 14.41], [-2.15, 4.3, 15.93], [-6.45, 4.3, 15.93], [-4.3, 4.3, 17.45], [0.0, 4.3, 17.45], [-0.01, 6.44, 19.06], [-8.6, 2.16, 18.9], [-2.17, 6.45, 20.62], [-2.14, 2.16, 20.33], [-2.36, 4.08, 22.08], [-6.27, 4.07, 22.07], [-0.0, 4.63, 22.99], [-0.0, 0.01, 6.67], [-4.3, 1.87, 6.71], [-4.3, 6.74, 6.72], [-6.45, 2.15, 8.31], [-6.45, 6.46, 8.31], [-6.47, 0.0, 9.85], [-2.14, 0.0, 9.84], [0.0, 0.0, 11.37], [-4.3, 0.0, 11.37], [-4.3, 2.15, 12.89], [-4.3, 6.45, 12.89], [-6.45, 2.15, 14.41], [-6.45, 6.45, 14.41], [-6.45, 0.0, 15.93], [-2.15, 0.0, 15.93], [0.0, 0.0, 17.45], [-4.3, 0.0, 17.45], [-4.29, 2.14, 18.91], [-4.31, 6.47, 19.06], [-6.44, 2.13, 20.32], [-6.47, 6.44, 20.61], [-6.67, 0.21, 22.07], [-1.98, 0.22, 22.07], [-4.32, 8.28, 22.99], [-4.29, 2.15, 47.09], [-6.44, 2.14, 46.08], [-4.29, 8.6, 44.79], [-4.28, 4.31, 44.79], [-2.13, 2.15, 43.57], [-2.14, 6.45, 43.74], [-4.29, 6.45, 42.34], [-4.29, 2.15, 42.31], [-2.13, 8.6, 41.07], [-2.13, 4.3, 41.07], [-4.28, 2.15, 39.8], [-4.28, 6.45, 39.82], [-6.44, 6.45, 38.54], [-6.44, 2.15, 38.52], [-4.29, 8.6, 37.27], [-4.28, 4.3, 37.27], [-2.13, 2.15, 36.0], [-2.13, 6.45, 36.02], [-4.28, 6.45, 34.74], [-4.28, 2.15, 34.73], [-2.13, 8.6, 33.47], [-2.13, 4.3, 33.47], [-4.28, 2.15, 32.21], [-4.28, 6.45, 32.22], [-6.44, 6.45, 30.94], [-6.44, 2.15, 30.93], [-4.29, 8.6, 29.67], [-4.28, 4.3, 29.67], [-2.13, 2.15, 28.38], [-2.13, 6.45, 28.46], [-4.28, 6.5, 27.26], [-4.28, 2.18, 27.02], [-6.49, 0.03, 25.85], [-6.38, 4.25, 25.84], [-4.27, 6.71, 24.83], [-6.41, 6.44, 23.55], [-8.6, 2.15, 47.09], [-2.14, 2.14, 46.08], [-8.59, 8.6, 44.79], [-8.59, 4.31, 44.79], [-6.44, 2.15, 43.57], [-6.44, 6.45, 43.74], [-8.59, 6.45, 42.34], [-8.59, 2.15, 42.31], [-6.44, 8.6, 41.07], [-6.43, 4.3, 41.07], [-8.59, 2.15, 39.8], [-8.59, 6.45, 39.82], [-2.13, 6.45, 38.54], [-2.13, 2.15, 38.52], [-8.59, 8.6, 37.27], [-8.59, 4.3, 37.27], [-6.44, 2.15, 36.0], [-6.44, 6.45, 36.02], [-8.59, 6.45, 34.74], [-8.59, 2.15, 34.73], [-6.44, 8.6, 33.47], [-6.43, 4.3, 33.47], [-8.59, 2.15, 32.21], [-8.59, 6.45, 32.22], [-2.13, 6.45, 30.94], [-2.13, 2.15, 30.93], [-8.59, 8.6, 29.67], [-8.59, 4.3, 29.67], [-6.44, 2.15, 28.38], [-6.43, 6.46, 28.46], [-8.58, 6.39, 27.26], [-8.59, 2.12, 27.02], [-2.08, 0.05, 25.84], [-2.18, 4.27, 25.86], [-8.57, 6.2, 24.83], [-2.11, 6.45, 23.56]], "relaxed_positions_A": [[-4.31, 4.31, 6.67], [-8.6, 6.18, 6.71], [-8.6, 2.44, 6.72], [-2.15, 6.45, 8.31], [-2.15, 2.15, 8.31], [-2.16, 4.3, 9.85], [-6.44, 4.3, 9.84], [-4.3, 4.3, 11.37], [0.0, 4.3, 11.37], [0.0, 6.45, 12.89], [0.0, 2.15, 12.89], [-2.15, 6.45, 14.41], [-2.15, 2.15, 14.41], [-2.15, 4.3, 15.93], [-6.45, 4.3, 15.93], [-4.3, 4.3, 17.45], [0.0, 4.3, 17.45], [-0.01, 6.44, 19.05], [-8.6, 2.16, 18.89], [-2.16, 6.45, 20.64], [-2.14, 2.16, 20.33], [-2.35, 4.09, 22.06], [-6.28, 4.08, 22.05], [-0.0, 4.66, 23.0], [-0.0, 0.01, 6.67], [-4.3, 1.87, 6.71], [-4.3, 6.74, 6.72], [-6.45, 2.15, 8.31], [-6.45, 6.46, 8.31], [-6.47, 0.0, 9.85], [-2.14, 0.0, 9.84], [0.0, 0.0, 11.37], [-4.3, 0.0, 11.37], [-4.3, 2.15, 12.89], [-4.3, 6.45, 12.89], [-6.45, 2.15, 14.41], [-6.45, 6.45, 14.41], [-6.45, 0.0, 15.93], [-2.15, 0.0, 15.93], [0.0, 0.0, 17.45], [-4.3, 0.0, 17.45], [-4.29, 2.15, 18.89], [-4.31, 6.46, 19.05], [-6.44, 2.13, 20.33], [-6.46, 6.45, 20.64], [-6.66, 0.21, 22.06], [-1.98, 0.21, 22.05], [-4.31, 8.25, 23.0], [-4.29, 2.15, 47.12], [-6.44, 2.14, 46.11], [-4.29, 8.6, 44.82], [-4.28, 4.31, 44.82], [-2.13, 2.15, 43.61], [-2.13, 6.45, 43.77], [-4.28, 6.45, 42.38], [-4.28, 2.15, 42.34], [-2.13, 8.6, 41.1], [-2.13, 4.3, 41.1], [-4.28, 2.15, 39.84], [-4.28, 6.45, 39.85], [-6.43, 6.45, 38.57], [-6.43, 2.15, 38.56], [-4.28, 8.6, 37.3], [-4.28, 4.3, 37.3], [-2.13, 2.15, 36.04], [-2.13, 6.45, 36.05], [-4.28, 6.45, 34.77], [-4.28, 2.15, 34.76], [-2.13, 8.6, 33.5], [-2.13, 4.3, 33.5], [-4.28, 2.15, 32.24], [-4.28, 6.45, 32.25], [-6.43, 6.45, 30.97], [-6.43, 2.15, 30.96], [-4.28, 8.6, 29.71], [-4.28, 4.3, 29.71], [-2.13, 2.15, 28.43], [-2.13, 6.45, 28.47], [-4.28, 6.51, 27.27], [-4.28, 2.17, 27.03], [-6.47, 0.05, 25.91], [-6.4, 4.23, 25.9], [-4.26, 6.72, 24.82], [-6.41, 6.44, 23.58], [-8.59, 2.15, 47.12], [-2.14, 2.14, 46.11], [-8.59, 8.6, 44.82], [-8.58, 4.31, 44.82], [-6.43, 2.15, 43.61], [-6.44, 6.45, 43.77], [-8.59, 6.45, 42.38], [-8.59, 2.15, 42.34], [-6.43, 8.6, 41.1], [-6.43, 4.3, 41.1], [-8.59, 2.15, 39.84], [-8.59, 6.45, 39.85], [-2.13, 6.45, 38.57], [-2.13, 2.15, 38.56], [-8.59, 8.6, 37.3], [-8.58, 4.3, 37.3], [-6.43, 2.15, 36.04], [-6.43, 6.45, 36.05], [-8.59, 6.45, 34.77], [-8.59, 2.15, 34.76], [-6.43, 8.6, 33.5], [-6.43, 4.3, 33.5], [-8.59, 2.15, 32.24], [-8.59, 6.45, 32.25], [-2.13, 6.45, 30.97], [-2.13, 2.15, 30.96], [-8.59, 8.6, 29.71], [-8.58, 4.3, 29.71], [-6.43, 2.15, 28.43], [-6.43, 6.45, 28.47], [-8.59, 6.39, 27.27], [-8.58, 2.13, 27.03], [-2.1, 0.06, 25.9], [-2.16, 4.25, 25.91], [-8.57, 6.19, 24.82], [-2.11, 6.46, 23.59]], "largest_force_eV_per_A": 0.067}, "notes_on_the_results": {"warnings": ["ZnTe's bare levels, and so the dipole, are those of its partly filled plane, and may be far from a real surface's. So may the line-up, where the crystals hardly bond.", "Alone, the slab of ZnTe has rearranged, moving an atom of Zn by 1.4 Å. Its bare levels are that slab's, and the work is measured against it."]}, "run_times": ["structure search with the learned potential PET-MAD and D3 (120 atoms): 122 s on 16 vCPUs (Intel Xeon).", "r²SCAN+rVV10 potentials and edges of a bulk crystal in our DFT code, 2 runs (2 to 6 atoms): 4 s each on 16 vCPUs (AMD EPYC).", "HSE06 band edges of a bulk crystal in our DFT code, 2 runs (2 to 6 atoms): 20 to 26 s each on 16 vCPUs (Intel Xeon).", "r²SCAN+rVV10 relaxation of a slab in our DFT code, 5 runs (48 to 120 atoms): 33 to 363 s each on 16 vCPUs (AMD EPYC, Intel Xeon).", "r²SCAN+rVV10 single point of a slab in our DFT code, 5 runs (48 to 120 atoms): 93 to 492 s each on 16 vCPUs (Intel Xeon)."]}